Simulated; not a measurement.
{"formula": "PtB2S4O16", "space_group": "P-1", "property": "orbital make-up of the electronic states", "method": {"name": "r²SCAN+rVV10, with Löwdin's projections of the states", "program": "our DFT code", "known_error": "In our tests on 61 crystals, our DFT code and VASP agreed within 0.05 eV on a centre and 1 point on a share nine times in ten, but another choice of orbitals often changes a share by 10 to 60% of itself, and typically moves a centre by 0.1 eV, or by 0.3 for an early metal's d and 0.7 for a metal's p."}, "notes": ["Our DFT code projects the states on free atoms' orbitals, made orthogonal by Löwdin's method, and our own script averages over energy, so counts and shares are approximate.", "A shell's centre is the mean energy of the middle 80% of its filled states, over all its element's atoms, and its marks are the means around their 10% and 90% points. Its count includes its share of the bonds, so a formally empty shell has one too.", "Energies are from the valence-band top, and states are counted down to −12 eV. A shell may have gaps between its marks, so its centre is a mean and needn't be a level. Weight in a distant band can pull a mark far out, and the centre too.", "The shares of the highest filled and the lowest empty state are means over any states that are degenerate with them. Those within 0.3 eV can differ, since a flatter band nearby can outweigh that state.", "The rest of the states lies in shells that aren't named, such as most elements' outer s, or in no orbital, as between the atoms. Most metals' empty p shells aren't projected on, so their neighbours' counts and shares take in part of that weight.", "These states are calculated without spin–orbit coupling, which would split Pt 5d.", "The remaining notes are on the crystal's structure and ground state.", "In our tests on compounds of Rh, Ir, Pd, Pt or Au with oxygen or a halogen, the gap in r²SCAN+rVV10 was typically 30 to 50% narrower than HSE06's, which may itself be too wide.", "With spin–orbit coupling a gap in r²SCAN+rVV10 is usually too narrow, so it needn't be nearer the real one than the gap without."], "caution": "Some of these results are doubtful; see the notes after them.", "structure": {"cell": {"a": 5.354, "b": 7.218, "c": 7.866, "alpha": 73.12, "beta": 82.62, "gamma": 98.62}, "sites": [["Pt", "1a", 0, 0, 0], ["B", "2i", 0.0966, 0.2844, 0.4789], ["S", "2i", 0.0713, 0.4258, 0.7651], ["S", "2i", 0.2674, 1.031, 0.3193], ["O", "2i", 0.064, 0.0878, 0.2146], ["O", "2i", 0.1113, 0.4421, 0.3099], ["O", "2i", 0.1184, 0.749, 0.1127], ["O", "2i", 0.1704, 0.8197, 0.4523], ["O", "2i", 0.2068, 0.3709, 0.6076], ["O", "2i", 0.2757, 0.1589, 0.4433], ["O", "2i", 0.2608, 0.515, 0.8416], ["O", "2i", 0.5144, 1.0416, 0.2263]], "relaxed_in": "r²SCAN+rVV10", "starting_structure": "a guess, made by putting other elements into another crystal's structure, and relaxing or resizing it with learned potentials"}, "values": {"filled_shells": {"Pt 5d": {"electrons_per_atom": 8.3, "centre_eV": -1.13, "lower_mark_eV": -6.1, "upper_mark_eV": -0.1}, "B 2p": {"electrons_per_atom": 0.9, "centre_eV": -8.86, "lower_mark_eV": -11.4, "upper_mark_eV": -4.8}, "S 3p": {"electrons_per_atom": 1.2, "centre_eV": -8.01, "lower_mark_eV": -10.5, "upper_mark_eV": -4.0}, "O 2p": {"electrons_per_atom": 4.6, "centre_eV": -4.7, "lower_mark_eV": -8.9, "upper_mark_eV": -2.3}}, "shares_within_0.3_eV_of_the_valence_band_top_percent": {"Pt 5d": 76, "O 2p": 15, "S 3p": 1, "the rest": 8}, "shares_within_0.3_eV_of_the_conduction_band_bottom_percent": {"Pt 5d": 58, "O 2p": 25, "S 3p": 4, "the rest": 13}, "shares_of_the_highest_filled_state_percent": {"Pt 5d": 77, "O 2p": 13, "the rest": 9}, "shares_of_the_lowest_empty_state_percent": {"Pt 5d": 58, "O 2p": 25, "S 3p": 4, "B 2p": 1, "the rest": 13}}, "ground_state": {"method": "r²SCAN+rVV10", "program": "our DFT code", "energy_above_hull_meV_per_atom": 6, "magnetic_order": "none"}, "notes_on_the_results": {"notes": ["What a shell has below the lowest energy that is counted, as in the 2s bands of N, O and F, is left out, so its count can be short. That limit may run through a band here, so the marks and centres of B 2p and S 3p may depend on it.", "The remaining notes are on the crystal's structure and ground state.", "The crystal's relaxation moved far from the starting structure."]}, "run_times": {"this_property": ["Our DFT code, r²SCAN+rVV10 single point with density of states (23 atoms, 80 k-points, 704-point k-mesh for the density of states): 71 s on 16 vCPUs (AMD EPYC)."]}}